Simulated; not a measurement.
{"formula": "Pt4SnSb3", "space_group": "Pmm2", "property": "orbital make-up of the electronic states", "method": {"name": "r²SCAN, with Löwdin's projections of the states", "program": "our DFT code", "known_error": "In our tests on 61 crystals, our DFT code and VASP agreed within 0.05 eV on a centre and 1 point on a share nine times in ten, but another choice of orbitals often changes a share by 10 to 60% of itself, and typically moves a centre by 0.1 eV, or by 0.3 for an early metal's d and 0.7 for a metal's p."}, "notes": ["Our DFT code projects the states on free atoms' orbitals, made orthogonal by Löwdin's method, and our own script averages over energy, so counts and shares are approximate.", "A shell's centre is the mean energy of the middle 80% of its filled states, over all its element's atoms, and its marks are the means around their 10% and 90% points. Its count includes its share of the bonds, so a formally empty shell has one too.", "Energies are from the Fermi level, and states are counted down to −12 eV, or −17 for Sn 5s, Sn 5p, Sb 5s and Sb 5p. A shell may have gaps between its marks, so its centre is a mean and needn't be a level. Weight in a distant band can pull a mark far out, and the centre too.", "Densities of states are of both spins, and are converged to about 5%, except beside narrow peaks and in dips. Those at the Fermi level are averaged over about 0.1 eV, so beside a steep edge they take in its tail.", "The rest of the states lies in shells that aren't named, such as most elements' outer s, or in no orbital, as between the atoms. Most metals' empty p shells aren't projected on, so their neighbours' counts and shares take in part of that weight.", "These states are calculated without spin–orbit coupling, which would split Pt 5d, Sb 5p and Sn 5p."], "values": {"filled_shells": {"Pt 5d": {"electrons_per_atom": 9.0, "centre_eV": -3.93, "lower_mark_eV": -6.1, "upper_mark_eV": -1.9}, "Sn 5s": {"electrons_per_atom": 1.5, "centre_eV": -7.87, "lower_mark_eV": -9.6, "upper_mark_eV": -2.3}, "Sn 5p": {"electrons_per_atom": 2.5, "centre_eV": -3.99, "lower_mark_eV": -7.6, "upper_mark_eV": -0.8}, "Sb 5s": {"electrons_per_atom": 1.7, "centre_eV": -9.88, "lower_mark_eV": -11.8, "upper_mark_eV": -2.8}, "Sb 5p": {"electrons_per_atom": 3.2, "centre_eV": -4.28, "lower_mark_eV": -7.1, "upper_mark_eV": -0.8}}, "states_at_the_fermi_level_per_eV_per_atom": 0.38, "mean_states_per_eV_per_atom_in_ranges_from_the_fermi_level": {"−1.5 to 0 eV": 0.42, "−0.3 to 0 eV": 0.41, "0 to 0.3 eV": 0.39, "0 to 1.5 eV": 0.4}, "shares_at_the_fermi_level_percent": {"Pt 5d": 36, "Sb 5p": 36, "Sn 5p": 9, "Sb 5s": 7, "Sn 5s": 4, "the rest": 8}, "states_at_the_fermi_level_per_eV_per_atom_of_its_element": {"Pt 5d": 0.27, "Sn 5s": 0.12, "Sn 5p": 0.26, "Sb 5s": 0.075, "Sb 5p": 0.36}}, "structure": {"cell": {"a": 4.167, "b": 5.505, "c": 7.222}, "sites": [["Pt", "2g", 0, 0.2505, 0], ["Pt", "2h", 0.5, 0.2496, 0.4987], ["Sn", "1a", 0, 0, 0.3321], ["Sb", "1b", 0, 0.5, 0.6641], ["Sb", "1c", 0.5, 0, 0.8329], ["Sb", "1d", 0.5, 0.5, 0.1688]], "relaxed_in": "r²SCAN", "starting_structure": "a guess, made by putting other elements into another crystal's structure, and relaxing or resizing it with learned potentials"}, "ground_state": {"method": "r²SCAN", "program": "our DFT code", "energy_above_hull_meV_per_atom": 8, "magnetic_order": "none"}, "notes_on_the_results": {"notes": ["Within 1.5 eV of the Fermi level the density of states, per eV and atom and averaged over about 0.1 eV, is highest (0.46) at −0.65 eV. Within 1.5 eV of the Fermi level it is lowest (0.32) at +1.25 eV."]}, "run_times": {"this_property": ["Our DFT code, r²SCAN single point with density of states (8 atoms, 315 k-points, 1,728-point k-mesh for the density of states): 72 s on 16 vCPUs (Intel Xeon)."]}}